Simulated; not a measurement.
{"material": "Fm-3m Al(111) on C2/c SrGeO₃(10-1)", "family": "metals on semiconductors and insulators", "design": {"substrate": "SrGeO3", "film": "Al", "fit": 1}, "method": "One abrupt interface between two stoichiometric slabs in vacuum, at 0 K, with the film strained to the substrate. Indices are on the axes of each space group's standard setting. Each crystal was relaxed beforehand in r²SCAN+rVV10 in VASP. The learned potential PET-MAD ranked its faces and endings, and with D3 chose the arrangement, and but for magnetic metals and some other magnets set the film's thinning and inner displacements and each slab's far face, which DFT holds as they are. r²SCAN+rVV10 in our DFT code (PAW, 480 eV, dipole correction) relaxed up to 6 Å on each side of the interface, and the same atoms of each slab alone, for up to three pairs of endings. The values are those of the pair with the highest work of separation less the cost of its two cuts, which is the potential's less what the bare slabs gain in DFT. Band edges are those of the unstrained bulk crystals in HSE06, plus any spin–orbit shift from r²SCAN in VASP, lined up by the atoms' potentials in each slab's middle, and followed to the interface along any field there.", "check_against_measurements": {"summary": "The barriers were compared with published measurements on 249 pairs, whatever face was measured and with a pair's two barriers related by its measured gap, and were 0.45 eV off for electrons and 0.53 for holes (root mean square), with the largest misses on wide gaps. Their differences between two substrates under one metal beat predicting none, though for electrons only narrowly without the gaps of over 5 eV, but those between two metals on one substrate didn't: they were 0.44 eV off against 0.38, though 70% of those measured at 0.2 eV or more had the right sign. The works were compared with those of 62 pairs, mostly from liquid drops on ceramics or glass and then raised by 28% (the median by which the solid metals' calculated surface energies exceed their liquids' measured surface tensions), and were 0.76 J/m² too high on average, most of all on nitrides, SiC and diamond, and their differences were worse than predicting none (1.04 against 0.54 J/m²). The dipole is unchecked. Where two metals' barriers were calculated to differ by 0.65 eV or more, the measured difference was typically a third of that, so a ranking of metals is the calculation's, and may not hold in real contacts. The 25 electron barriers that were calculated at 0.6 eV or less, with 1.5 eV or more for holes, were 0.5 eV too low on average. About a fifth of the library was added after this comparison: most of its magnets, ordered alloys and semimetals, every crystal of over 24 atoms, and those with Pr, Nd or a noble gas. Eleven electron barriers with those metals, seven of them Cr's, were then 0.77 eV off, or 0.43 without Cr on BN, which was 2.2 eV too low. Three more were stopped unfinished.", "properties": {"electron barrier": {"bar": "missed, with an error in a change of substrate of 0.63 eV, against a bar of 0.40 and 1.31 for predicting no change", "least_change_taken_as_resolved": "0.65 eV"}, "hole barrier": {"bar": "missed, with an error in a change of substrate of 0.80 eV, against a bar of 0.40 and 1.71 for predicting no change", "least_change_taken_as_resolved": "0.8 eV"}}, "failed": {"a barrier's change between two metals on one substrate": "an error of 0.44 eV, against a bar of 0.40 and 0.38 for predicting no change", "work of separation": "an error in a change of 1.04 J/m², against a bar of 0.45 and 0.54 for predicting no change"}}, "known_limit": "Against measurements of liquid metals on crystals with a gap, this method's works of separation did worse than predicting no change. They are those of ideal, clean faces, and can be many times the measured ones, above all on diamond, SiC and nitrides.", "warnings": ["Only those faces of SrGeO₃ that have small cells were tried, so it may have one of lower energy.", "Nothing tests how far the two crystals would react in time, or whether this interface could be grown. Other faces, endings or oxygen contents can give very different values."], "caution": "Some of these results are doubtful; see the notes after them.", "substrate": {"formula": "SrGeO3", "space_group": "C2/c", "lattice_lengths_A": [12.496, 7.228, 11.258], "face": "(10-1)", "cells_in_the_ending": 1, "outer_planes_before_relaxing": "O₂, Sr₂Ge₂ at 1.3 Å, O₄ at 1.7 Å, O₂ at 1.9 Å", "on_the_relaxed_bare_face": "each element's outermost atom lies at a depth of 0.0 Å for O, 1.1 Å for Sr and 1.3 Å for Ge", "hse06_gap_eV": 5.27, "r2scan_rvv10_gap_without_spin_orbit_coupling_eV": 4.02, "spin_orbit_coupling_included": true, "bare_ionisation_energy_eV": 8.08, "bare_electron_affinity_eV": 2.81}, "film": {"formula": "Al", "space_group": "Fm-3m", "lattice_lengths_A": [3.978, 3.978, 3.978], "face": "(111)", "cells_in_the_ending": 1, "outer_planes_before_relaxing": "Al, Al at 2.3 Å", "note": "The lattice lengths are the unstrained crystal's, and the bare levels the strained film's.", "bare_work_function_eV": 4.17}, "fit": "14 cells of Al(111) on 1 of SrGeO₃(10-1), with [2-31] along [010], in 97.3 Å² and 204 atoms; the film is strained by +4.4% and −2.9% in the plane and −0.2% along its normal", "values": {"electron_barrier_eV": 0.52, "hole_barrier_eV": 4.75, "work_of_separation_J_per_m2": 0.7, "shortest_distance_across_A": 1.82, "interface_dipole_eV": 0.85}, "standard_errors": {"electron_barrier_eV": 0.2, "hole_barrier_eV": 0.2, "interface_dipole_eV": 0.2}, "definitions": {"electron_barrier_eV": "The substrate's conduction edge less the Fermi level.", "hole_barrier_eV": "The Fermi level less the substrate's valence edge.", "work_of_separation_J_per_m2": "The energy to part the interface into two relaxed slabs, with the film still strained.", "shortest_distance_across_A": "The shortest distance between an atom of the substrate and one of the film.", "interface_dipole_eV": "How far joining raises the film's levels against the substrate's, from where a common vacuum level puts them.", "standard_errors": "Rough allowances for tied endings, a field in a slab, charge in r²SCAN's bands or a semimetal's gap on the k-mesh. They aren't statistical, and leave out the method's own error."}, "search": ["the learned potential PET-MAD, with D3's dispersion, relaxed 32 placings, and has a work of separation of 0.80 J/m² for this one", "SrGeO₃ ends, before relaxing and in one cell of its face, in O₂, Sr₂Ge₂ at 1.3 Å, O₄ at 1.7 Å, O₂ at 1.9 Å"], "other_endings": [], "bonding": "shortest distance across 1.82 Å (Al–O, the film's atom first); contacts within 1.17 times their covalent radii and 0.7 Å of both atoms' shortest: Al–O 2.1 per nm² at 1.82 Å, Al–Sr 3.1 per nm² at 3.37–3.63 Å", "structure": {"cell_A": [[7.228, 0.0, 0.0], [0.0, 13.456, 0.0], [0.0, 0.0, 48.0]], "symbols": "O O Sr Sr Ge Ge O O O O O O Sr Sr Ge Ge O O O O O O O O Ge Ge Sr Sr O O O O Sr Sr Ge Ge O O O O O O Sr Sr Ge Ge O O O O O O O O Ge Ge Sr Sr O O O O Sr Sr Ge Ge O O O O O O Sr Sr Ge Ge O O O O O O O O Ge Ge Sr Sr O O O O Sr Sr Ge Ge O O O O O O Sr Sr Ge Ge O O O O O O O O Ge Ge Sr Sr O O Al Al Al Al Al Al Al Al Al Al Al Al Al Al Al Al Al Al Al Al Al Al Al Al Al Al Al Al Al Al Al Al Al Al Al Al Al Al Al Al Al Al Al Al Al Al Al Al Al Al Al Al Al Al Al Al Al Al Al Al Al Al Al Al Al Al Al Al Al Al Al Al Al Al Al Al Al Al Al Al Al Al Al Al", "substrate_atoms": 120, "positions_from_the_learned_potential_A": [[2.7, 3.59, 7.24], [0.89, 10.3, 7.24], [1.97, 8.47, 8.39], [1.65, 1.73, 8.38], [3.21, 4.61, 8.48], [0.4, 11.33, 8.48], [5.85, 11.42, 8.77], [4.99, 4.68, 8.77], [6.72, 2.32, 9.01], [4.13, 9.05, 9.0], [2.81, 6.24, 8.88], [0.81, 12.97, 8.87], [5.49, 0.27, 9.93], [5.35, 6.99, 9.92], [4.81, 10.39, 9.8], [6.03, 3.67, 9.8], [1.11, 10.46, 9.94], [2.51, 3.73, 9.95], [0.65, 7.8, 10.55], [2.96, 1.07, 10.55], [4.06, 11.61, 10.76], [6.78, 4.89, 10.75], [5.05, 2.77, 11.03], [5.79, 9.5, 11.04], [0.34, 9.39, 11.15], [3.27, 2.66, 11.15], [1.72, 5.7, 11.42], [1.89, 12.43, 11.42], [6.57, 13.26, 11.99], [4.28, 6.53, 11.99], [0.68, 10.19, 12.63], [2.93, 3.46, 12.63], [5.46, 4.34, 13.14], [5.39, 11.07, 13.14], [6.88, 0.68, 13.43], [3.97, 7.41, 13.43], [2.17, 7.32, 13.58], [1.44, 0.59, 13.58], [3.18, 11.9, 13.77], [0.44, 5.17, 13.77], [6.53, 2.29, 13.93], [4.32, 9.01, 13.93], [1.81, 9.78, 14.74], [1.81, 3.05, 14.74], [1.12, 6.41, 14.74], [2.49, 13.14, 14.74], [4.71, 6.41, 14.74], [6.13, 13.14, 14.74], [4.32, 3.81, 15.55], [6.53, 10.54, 15.55], [0.44, 7.65, 15.7], [3.18, 0.93, 15.7], [1.44, 12.23, 15.89], [2.17, 5.51, 15.89], [3.97, 5.41, 16.04], [6.88, 12.14, 16.04], [5.39, 1.76, 16.34], [5.46, 8.48, 16.34], [2.94, 9.33, 16.87], [0.68, 2.6, 16.87], [4.29, 6.31, 17.47], [6.55, 13.04, 17.47], [1.84, 0.43, 18.01], [1.77, 7.16, 18.01], [3.26, 10.23, 18.31], [0.35, 3.5, 18.31], [5.79, 3.41, 18.46], [5.06, 10.14, 18.46], [6.79, 7.99, 18.65], [4.05, 1.26, 18.65], [2.91, 11.83, 18.8], [0.7, 5.1, 18.8], [5.42, 5.87, 19.61], [5.42, 12.59, 19.61], [4.74, 2.5, 19.61], [6.11, 9.23, 19.61], [1.1, 2.5, 19.61], [2.52, 9.23, 19.61], [0.7, 13.36, 20.42], [2.91, 6.63, 20.42], [4.05, 3.74, 20.57], [6.79, 10.47, 20.57], [5.06, 8.32, 20.76], [5.79, 1.6, 20.76], [0.35, 1.5, 20.91], [3.26, 8.23, 20.91], [1.77, 11.3, 21.21], [1.84, 4.57, 21.21], [6.52, 5.41, 21.76], [4.33, 12.17, 21.79], [0.66, 2.37, 22.38], [2.93, 9.12, 22.35], [5.53, 9.96, 22.85], [5.31, 3.2, 22.86], [6.88, 6.26, 23.2], [3.95, 13.01, 23.23], [2.17, 12.82, 23.38], [1.42, 6.12, 23.35], [3.15, 4.0, 23.67], [0.46, 10.71, 23.77], [6.58, 7.85, 23.79], [4.23, 1.14, 23.84], [1.72, 1.91, 24.46], [1.87, 8.61, 24.38], [1.2, 11.98, 24.65], [2.42, 5.25, 24.59], [4.72, 12.01, 24.51], [6.1, 5.23, 24.46], [4.29, 9.33, 25.15], [6.42, 2.65, 25.4], [0.49, 13.33, 25.41], [3.09, 6.58, 25.4], [1.36, 4.29, 25.67], [2.28, 11.11, 25.8], [4.03, 10.91, 25.75], [6.82, 4.26, 25.79], [5.24, 7.28, 25.94], [5.58, 0.5, 26.06], [4.96, 11.53, 27.08], [6.2, 5.23, 27.09], [4.73, 5.12, 40.76], [5.74, 3.83, 38.45], [4.15, 3.48, 36.17], [4.66, 5.09, 33.88], [5.67, 3.81, 31.59], [4.1, 3.43, 29.35], [6.79, 7.05, 40.76], [0.58, 5.75, 38.45], [6.21, 5.41, 36.17], [6.73, 7.01, 33.88], [0.49, 5.7, 31.6], [6.2, 5.29, 28.89], [2.14, 6.09, 40.76], [3.16, 4.79, 38.45], [1.57, 4.45, 36.17], [2.08, 6.05, 33.88], [3.08, 4.73, 31.63], [1.54, 4.39, 29.37], [6.28, 9.93, 40.76], [0.06, 8.63, 38.45], [5.7, 8.29, 36.17], [6.21, 9.89, 33.88], [7.2, 8.57, 31.6], [5.66, 8.27, 29.31], [1.63, 8.97, 40.76], [2.64, 7.67, 38.45], [1.05, 7.33, 36.17], [1.57, 8.93, 33.88], [2.57, 7.63, 31.61], [1.03, 7.27, 29.34], [4.21, 8.01, 40.76], [5.22, 6.71, 38.45], [3.63, 6.37, 36.17], [4.15, 7.97, 33.88], [5.16, 6.66, 31.59], [3.63, 6.31, 29.35], [5.76, 12.81, 40.76], [6.77, 11.52, 38.45], [5.18, 11.17, 36.17], [5.7, 12.78, 33.88], [6.68, 11.47, 31.62], [5.09, 11.12, 28.82], [1.11, 11.85, 40.76], [2.13, 10.56, 38.45], [0.53, 10.21, 36.17], [1.05, 11.81, 33.88], [2.04, 10.5, 31.63], [0.43, 10.21, 29.37], [3.69, 10.89, 40.76], [4.71, 9.59, 38.45], [3.12, 9.25, 36.17], [3.63, 10.85, 33.88], [4.63, 9.57, 31.58], [3.03, 9.24, 29.33], [5.24, 2.24, 40.76], [6.26, 0.94, 38.45], [4.66, 0.6, 36.17], [5.18, 2.2, 33.88], [6.18, 0.89, 31.62], [4.59, 0.55, 29.39], [0.6, 1.28, 40.76], [1.61, 13.44, 38.45], [0.02, 13.1, 36.17], [0.53, 1.24, 33.88], [1.55, 13.41, 31.61], [7.18, 13.03, 29.37], [3.18, 0.32, 40.76], [4.19, 12.48, 38.45], [2.6, 12.14, 36.17], [3.12, 0.28, 33.88], [4.12, 12.39, 31.6], [2.53, 12.09, 29.36], [0.08, 4.16, 40.76], [1.09, 2.87, 38.45], [6.73, 2.52, 36.17], [0.02, 4.13, 33.88], [1.02, 2.8, 31.61], [6.69, 2.46, 29.33], [2.66, 3.2, 40.76], [3.67, 1.9, 38.45], [2.08, 1.56, 36.17], [2.6, 3.16, 33.88], [3.6, 1.86, 31.61], [2.04, 1.51, 29.25]], "relaxed_positions_A": [[2.7, 3.59, 7.24], [0.89, 10.3, 7.24], [1.97, 8.47, 8.39], [1.65, 1.73, 8.38], [3.21, 4.61, 8.48], [0.4, 11.33, 8.48], [5.85, 11.42, 8.77], [4.99, 4.68, 8.77], [6.72, 2.32, 9.01], [4.13, 9.05, 9.0], [2.81, 6.24, 8.88], [0.81, 12.97, 8.87], [5.49, 0.27, 9.93], [5.35, 6.99, 9.92], [4.81, 10.39, 9.8], [6.03, 3.67, 9.8], [1.11, 10.46, 9.94], [2.51, 3.73, 9.95], [0.65, 7.8, 10.55], [2.96, 1.07, 10.55], [4.06, 11.61, 10.76], [6.78, 4.89, 10.75], [5.05, 2.77, 11.03], [5.79, 9.5, 11.04], [0.34, 9.39, 11.15], [3.27, 2.66, 11.15], [1.72, 5.7, 11.42], [1.89, 12.43, 11.42], [6.57, 13.26, 11.99], [4.28, 6.53, 11.99], [0.68, 10.19, 12.63], [2.93, 3.46, 12.63], [5.46, 4.34, 13.14], [5.39, 11.07, 13.14], [6.88, 0.68, 13.43], [3.97, 7.41, 13.43], [2.17, 7.32, 13.58], [1.44, 0.59, 13.58], [3.18, 11.9, 13.77], [0.44, 5.17, 13.77], [6.53, 2.29, 13.93], [4.32, 9.01, 13.93], [1.81, 9.78, 14.74], [1.81, 3.05, 14.74], [1.12, 6.41, 14.74], [2.49, 13.14, 14.74], [4.71, 6.41, 14.74], [6.13, 13.14, 14.74], [4.32, 3.81, 15.55], [6.53, 10.54, 15.55], [0.44, 7.65, 15.7], [3.18, 0.93, 15.7], [1.44, 12.23, 15.89], [2.17, 5.51, 15.89], [3.97, 5.41, 16.04], [6.88, 12.14, 16.04], [5.39, 1.76, 16.34], [5.46, 8.48, 16.34], [2.94, 9.33, 16.87], [0.68, 2.6, 16.87], [4.29, 6.31, 17.47], [6.55, 13.04, 17.47], [1.84, 0.43, 18.01], [1.77, 7.16, 18.01], [3.26, 10.23, 18.31], [0.35, 3.5, 18.31], [5.79, 3.41, 18.46], [5.06, 10.14, 18.46], [6.79, 7.99, 18.65], [4.05, 1.26, 18.65], [2.91, 11.83, 18.8], [0.7, 5.1, 18.8], [5.42, 5.87, 19.61], [5.42, 12.59, 19.61], [4.74, 2.5, 19.61], [6.11, 9.23, 19.61], [1.1, 2.5, 19.61], [2.52, 9.23, 19.61], [0.7, 13.36, 20.42], [2.91, 6.63, 20.42], [4.05, 3.74, 20.57], [6.79, 10.47, 20.57], [5.06, 8.32, 20.76], [5.79, 1.6, 20.76], [0.35, 1.5, 20.91], [3.26, 8.23, 20.91], [1.77, 11.3, 21.21], [1.84, 4.57, 21.21], [6.53, 5.44, 21.73], [4.35, 12.17, 21.75], [0.68, 2.39, 22.35], [2.92, 9.12, 22.34], [5.53, 9.96, 22.88], [5.34, 3.22, 22.91], [6.89, 6.28, 23.18], [3.97, 13.01, 23.2], [2.19, 12.84, 23.31], [1.44, 6.14, 23.31], [3.15, 4.02, 23.6], [0.48, 10.73, 23.67], [6.6, 7.88, 23.74], [4.25, 1.16, 23.78], [1.75, 1.94, 24.46], [1.88, 8.65, 24.46], [1.21, 12.0, 24.57], [2.44, 5.27, 24.54], [4.74, 12.02, 24.48], [6.13, 5.26, 24.44], [4.31, 9.36, 25.1], [6.46, 2.67, 25.28], [0.48, 13.37, 25.3], [3.15, 6.61, 25.31], [1.37, 4.32, 25.63], [2.29, 11.12, 25.7], [4.05, 10.93, 25.74], [6.83, 4.27, 25.78], [5.27, 7.31, 25.95], [5.6, 0.53, 26.04], [4.95, 11.57, 27.07], [6.18, 5.23, 27.07], [4.72, 5.12, 40.55], [5.73, 3.82, 38.24], [4.14, 3.48, 35.96], [4.66, 5.08, 33.67], [5.66, 3.8, 31.39], [4.05, 3.39, 29.15], [6.79, 7.04, 40.55], [0.57, 5.74, 38.24], [6.21, 5.4, 35.96], [6.73, 7.0, 33.67], [0.48, 5.71, 31.37], [6.14, 5.28, 28.88], [2.14, 6.08, 40.55], [3.15, 4.78, 38.24], [1.56, 4.44, 35.96], [2.08, 6.04, 33.67], [3.06, 4.73, 31.43], [1.5, 4.33, 29.2], [6.27, 9.92, 40.55], [0.06, 8.63, 38.24], [5.69, 8.28, 35.96], [6.21, 9.88, 33.67], [7.2, 8.57, 31.4], [5.61, 8.27, 29.17], [1.62, 8.96, 40.55], [2.64, 7.66, 38.24], [1.05, 7.32, 35.96], [1.56, 8.92, 33.67], [2.56, 7.62, 31.39], [0.97, 7.32, 29.07], [4.21, 8.0, 40.55], [5.22, 6.7, 38.24], [3.63, 6.36, 35.96], [4.14, 7.96, 33.67], [5.14, 6.64, 31.39], [3.54, 6.29, 29.15], [5.75, 12.81, 40.55], [6.77, 11.51, 38.24], [5.18, 11.17, 35.96], [5.69, 12.77, 33.67], [6.66, 11.45, 31.41], [5.05, 11.15, 28.83], [1.11, 11.85, 40.55], [2.12, 10.55, 38.24], [0.53, 10.21, 35.96], [1.05, 11.81, 33.67], [2.02, 10.48, 31.42], [0.41, 10.16, 29.15], [3.69, 10.88, 40.55], [4.7, 9.59, 38.24], [3.11, 9.24, 35.96], [3.63, 10.85, 33.67], [4.61, 9.56, 31.38], [3.0, 9.21, 29.11], [5.24, 2.23, 40.55], [6.25, 0.94, 38.24], [4.66, 0.59, 35.96], [5.18, 2.2, 33.67], [6.16, 0.89, 31.44], [4.54, 0.59, 29.25], [0.59, 1.27, 40.55], [1.6, 13.43, 38.24], [0.01, 13.09, 35.96], [0.53, 1.23, 33.67], [1.53, 13.39, 31.43], [7.14, 13.08, 29.2], [3.17, 0.31, 40.55], [4.19, 12.47, 38.24], [2.6, 12.13, 35.96], [3.11, 0.27, 33.67], [4.11, 12.38, 31.39], [2.45, 12.09, 29.2], [0.08, 4.16, 40.55], [1.09, 2.86, 38.24], [6.73, 2.52, 35.96], [0.01, 4.12, 33.67], [1.0, 2.79, 31.43], [6.65, 2.43, 29.16], [2.66, 3.2, 40.55], [3.67, 1.9, 38.24], [2.08, 1.55, 35.96], [2.6, 3.16, 33.67], [3.58, 1.86, 31.43], [1.99, 1.5, 29.11]], "largest_force_eV_per_A": 0.071}, "notes_on_the_results": {"warnings": ["The Fermi level has reached r²SCAN's own conduction band, whose carriers hold it back, so the barriers are less sure. The edges are read just behind the relaxed atoms."]}, "run_times": ["structure search with the learned potential PET-MAD and D3 (204 atoms): 341 s on 16 vCPUs (Intel Xeon).", "r²SCAN+rVV10 potentials and edges of a bulk crystal in our DFT code (30 atoms): 19 s on 16 vCPUs (AMD EPYC).", "HSE06 band edges of a bulk crystal in our DFT code (30 atoms): 25 s on 60 vCPUs (Intel Xeon).", "r²SCAN+rVV10 relaxation of a slab in our DFT code, 3 runs (84 to 204 atoms): 70 to 826 s each on 16 vCPUs (AMD EPYC).", "r²SCAN+rVV10 single point of a slab in our DFT code (204 atoms): 703 s on 60 vCPUs (Intel Xeon).", "r²SCAN+rVV10 single point of a slab in our DFT code, 2 runs (84 to 120 atoms): 84 to 221 s each on 16 vCPUs (AMD EPYC)."]}